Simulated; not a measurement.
{"material": "amorphous Si₆₉Al₁₈Sc₁₃ oxynitride with 34% N", "family": "silicate, aluminate and oxynitride glasses", "design": {"Al": 18, "Mg": 0, "Sr": 0, "La": 0, "Y": 0, "Sc": 13, "Ta": 0, "Ti": 0, "nitrogen": 34}, "nominal_atomic_percent": {"Si": 26.78, "Al": 6.99, "Sc": 5.04, "O": 40.39, "N": 20.81}, "method": "One small cell of this glass, which a learned potential quenched from the melt. r²SCAN in the DFT code relaxed the atoms without spin, in a cell whose volume the potential had set, and HSE06 was run on the result. A gap lies between a cell's highest filled and lowest empty levels at Γ, so tail and defect states count. The formation energy is from the elements' crystals and O₂ and N₂ molecules, with no correction. The quench is many orders of magnitude faster than any real melt's, and the glass has no hydrogen or pores, so a deposited film may be denser or lighter. This composition may crystallise, unmix or lose nitrogen when it is really melted.", "check_against_measurements": "None of these values has been checked against measurements.", "atoms_in_the_cell": {"Al": 5, "N": 17, "O": 32, "Sc": 4, "Si": 22}, "shows_crystalline_order": false, "formation_energy_ev_per_atom": -2.304, "r2scan_gap_ev": 3.017, "hse06_gap_ev": 4.171, "relaxation": {"converged": true, "steps": 8, "energy_change_ev": -0.161, "largest_force_left_ev_per_angstrom": 0.019}, "structure_from_the_learned_potential": {"cubic_cell_side_angstrom": 9.994, "positions_angstrom": {"Al": [[8.115, 9.305, 6.598], [5.198, 7.725, 7.376], [4.435, 2.884, 7.646], [6.953, 3.856, 6.884], [9.447, 7.103, 4.442]], "N": [[4.159, 4.776, 1.559], [0.661, 7.883, 9.268], [1.151, 1.142, 4.065], [1.964, 9.589, 6.365], [1.947, 5.438, 9.756], [0.862, 1.442, 1.267], [9.838, 5.258, 7.855], [3.827, 8.713, 8.282], [3.404, 1.869, 2.304], [9.257, 7.64, 6.315], [5.401, 7.038, 9.181], [3.187, 4.305, 7.443], [8.144, 7.143, 8.95], [2.992, 2.869, 9.865], [9.129, 9.157, 0.944], [1.856, 6.777, 7.136], [9.62, 5.326, 3.885]], "O": [[4.679, 3.94, 4.021], [6.96, 4.638, 2.922], [5.472, 2.976, 6.223], [8.713, 9.681, 8.224], [8.52, 8.054, 3.394], [8.277, 3.063, 7.754], [6.992, 4.957, 0.176], [1.813, 0.383, 9.106], [8.935, 2.585, 3.594], [4.724, 9.453, 0.8], [1.186, 7.7, 4.631], [1.996, 6.132, 2.567], [8.813, 0.582, 5.539], [5.568, 2.657, 1.007], [3.672, 1.366, 7.678], [4.218, 6.697, 6.113], [3.411, 9.378, 3.936], [7.051, 7.323, 1.346], [1.469, 3.61, 2.916], [0.938, 2.981, 8.649], [2.35, 5.295, 4.917], [6.493, 8.631, 6.624], [7.991, 2.505, 0.39], [3.173, 7.511, 0.844], [5.834, 1.518, 3.955], [7.131, 5.638, 7.101], [5.9, 3.324, 8.542], [7.065, 9.94, 2.244], [3.48, 1.736, 5.149], [4.941, 6.525, 3.36], [7.692, 3.952, 5.311], [0.262, 2.86, 6.057]], "Sc": [[8.643, 1.265, 1.674], [4.98, 0.415, 2.53], [3.372, 7.329, 4.153], [1.292, 9.07, 0.774]], "Si": [[6.695, 3.365, 9.992], [8.267, 4.191, 3.881], [8.521, 6.373, 7.46], [1.082, 8.036, 6.264], [2.888, 5.9, 1.163], [2.508, 0.434, 4.89], [2.887, 9.99, 7.812], [4.887, 2.503, 4.752], [7.894, 8.544, 2.01], [1.609, 1.849, 9.812], [6.847, 6.558, 9.897], [4.002, 3.056, 1.26], [2.949, 5.67, 6.454], [1.753, 2.011, 2.672], [9.72, 1.75, 4.914], [4.369, 8.235, 9.818], [9.75, 3.553, 7.484], [2.355, 4.07, 8.876], [1.289, 5.023, 3.64], [1.042, 6.396, 8.599], [5.319, 5.006, 2.964], [9.061, 8.534, 9.3]]}}, "structure_relaxed_by_dft": {"cubic_cell_side_angstrom": 9.994, "positions_angstrom": {"Al": [[8.107, 9.316, 6.6], [5.221, 7.722, 7.399], [4.434, 2.86, 7.646], [6.957, 3.834, 6.887], [9.437, 7.114, 4.463]], "N": [[4.145, 4.774, 1.562], [0.653, 7.883, 9.21], [1.145, 1.138, 4.056], [1.97, 9.579, 6.358], [1.945, 5.425, 9.742], [0.862, 1.486, 1.264], [9.827, 5.262, 7.859], [3.813, 8.693, 8.282], [3.41, 1.886, 2.322], [9.258, 7.647, 6.336], [5.398, 7.031, 9.207], [3.202, 4.304, 7.431], [8.129, 7.157, 8.958], [3.02, 2.856, 9.839], [9.162, 9.138, 0.936], [1.864, 6.77, 7.125], [9.609, 5.327, 3.924]], "O": [[4.682, 3.935, 4.027], [6.953, 4.659, 2.944], [5.469, 2.959, 6.225], [8.727, 9.702, 8.216], [8.526, 8.075, 3.411], [8.279, 3.045, 7.762], [6.985, 4.961, 0.207], [1.812, 0.388, 9.096], [8.94, 2.593, 3.571], [4.657, 9.411, 0.851], [1.179, 7.713, 4.633], [1.977, 6.136, 2.561], [8.809, 0.589, 5.525], [5.566, 2.66, 1.02], [3.695, 1.335, 7.678], [4.238, 6.686, 6.096], [3.415, 9.38, 3.935], [7.04, 7.351, 1.36], [1.486, 3.621, 2.95], [0.948, 2.994, 8.631], [2.377, 5.338, 4.897], [6.502, 8.631, 6.651], [7.98, 2.519, 0.412], [3.104, 7.503, 0.829], [5.834, 1.506, 3.973], [7.146, 5.616, 7.091], [5.895, 3.336, 8.552], [7.11, 9.96, 2.216], [3.471, 1.736, 5.155], [4.933, 6.528, 3.336], [7.701, 3.899, 5.315], [0.246, 2.878, 6.045]], "Sc": [[8.652, 1.281, 1.674], [5.017, 0.435, 2.52], [3.399, 7.326, 4.16], [1.317, 9.003, 0.709]], "Si": [[6.682, 3.381, 0.008], [8.262, 4.18, 3.887], [8.505, 6.383, 7.472], [1.076, 8.033, 6.26], [2.871, 5.89, 1.157], [2.508, 0.435, 4.889], [2.894, 9.972, 7.805], [4.883, 2.489, 4.754], [7.919, 8.549, 2.011], [1.609, 1.854, 9.803], [6.848, 6.567, 9.92], [3.999, 3.054, 1.258], [2.968, 5.676, 6.442], [1.754, 2.026, 2.672], [9.71, 1.76, 4.91], [4.353, 8.221, 9.815], [9.734, 3.565, 7.473], [2.366, 4.061, 8.858], [1.277, 5.039, 3.654], [1.045, 6.377, 8.58], [5.306, 4.999, 2.969], [9.045, 8.552, 9.287]]}}, "run_times": ["a learned potential's quench at 7 K/ps in LAMMPS, 4 melts to a run, 4 runs (397 to 402 atoms): 3,249 to 3,276 s each on 4 vCPUs (Intel Xeon).", "a learned potential's quench of 6 small cells in LAMMPS (80 atoms): 176 s on 4 vCPUs (AMD EPYC).", "r²SCAN relaxation, 6 runs (77 to 80 atoms): 17 to 61 s each on 16 vCPUs (AMD EPYC, Intel Xeon).", "r²SCAN single point, 6 runs (77 to 80 atoms): 6 to 10 s each on 16 vCPUs (AMD EPYC, Intel Xeon).", "HSE06 single point, 6 runs (77 to 80 atoms): 11 to 26 s each on 16 vCPUs (AMD EPYC, Intel Xeon)."]}